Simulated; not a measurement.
{"material": "Cmm2 V₂MoO₈(010) on P6₃/mmc SrCuAs(10-10)", "family": "junctions of semiconductors and insulators", "design": {"substrate": "SrCuAs", "film": "V2MoO8", "fit": 1}, "method": "One abrupt interface between two stoichiometric slabs in vacuum, at 0 K, with the film strained to the substrate. Each crystal was relaxed beforehand in r²SCAN+rVV10 in VASP. The learned potential PET-MAD ranked its faces and endings, and with D3 chose the arrangement, and but for a ferromagnet set the film's thinning and inner displacements and each slab's far face, which DFT holds as they are. r²SCAN+rVV10 in our DFT code (PAW, 480 eV, dipole correction) relaxed up to 6 Å on each side of the interface, and the same atoms of each slab alone, for up to three pairs of endings. The values are those of the pair with the highest work of separation less what its two cuts cost in the potential. Band edges are those of the unstrained bulk crystals in HSE06, plus any spin–orbit shift from r²SCAN in VASP, lined up by the atoms' potentials in each slab's middle, and followed to the interface along any field there.", "check_against_measurements": {"summary": "The valence offsets were compared with published measurements on 103 pairs, whatever face was measured, and the conduction offsets on 40, many of them derived from measured gaps. They were 0.91 and 0.93 eV off (root mean square). Half of the valence offsets were within 0.38 eV, but 19 missed by over 1 eV, and the worst by 3.9 eV. Sorted afterwards, those with a face that is said to be made neutral by a partly filled plane, or with a warning of a field, did no better than predicting no change, and those with a gap of over 6 eV were about 1.2 eV off. The work and the dipole are unchecked. About a fifth of the library was added after this comparison: most of its magnets, ordered alloys and semimetals, every crystal of over 24 atoms, and those with Pr, Nd or a noble gas.", "properties": {"valence offset": {"bar": "missed, with a mean error in a change of 0.92 eV, against a bar of 0.35 and 1.76 for predicting no change", "least_change_taken_as_resolved": "0.95 eV"}, "conduction offset": {"bar": "missed, with a mean error in a change of 0.70 eV, against a bar of 0.35 and 1.42 for predicting no change", "least_change_taken_as_resolved": "0.95 eV"}}}, "known_limit": "Our DFT code often warns that a k-mesh, which is shifted off Γ, lacks the crystal's symmetry. For 107 bulk crystals with that warning, the HSE06 gaps were within 0.1 eV of VASP's. Its effect on the slabs is untested.", "warnings": ["Nothing tests whether the two crystals would react, or whether this interface could be grown. Other faces, endings or oxygen contents can give very different values."], "caution": "Some of these results are doubtful; see the notes after them.", "substrate": {"formula": "SrCuAs", "space_group": "P6_3/mmc", "lattice_lengths_A": [4.242, 4.242, 8.512], "face": "(10-10)", "cells_in_the_ending": 1, "outer_planes_before_relaxing": "Cu, As at 1.2 Å, Sr₂ at 2.4 Å", "hse06_gap_eV": 0.52, "spin_orbit_coupling_included": true, "bare_ionisation_energy_eV": 3.52, "bare_electron_affinity_eV": 3.0}, "film": {"formula": "V2MoO8", "space_group": "Cmm2", "lattice_lengths_A": [3.654, 19.198, 3.999], "face": "(010)", "cells_in_the_ending": 1, "outer_planes_before_relaxing": "O, VO at 0.4 Å, O at 2.1 Å", "hse06_gap_eV": 1.95, "spin_orbit_coupling_included": true, "bare_ionisation_energy_eV": 8.68, "bare_electron_affinity_eV": 6.73}, "fit": "5 cells of V₂MoO₈(010) on 2 of SrCuAs(10-10), with [201] along [1-210], in 72.2 Å² and 237 atoms; the film is strained by +3.9% and −4.9% in the plane and −0.2% along its normal", "values": {"valence_offset_eV": -2.43, "conduction_offset_eV": -1.01, "work_of_separation_J_per_m2": 1.38, "shortest_distance_across_A": 1.88, "interface_dipole_eV": 2.73, "alignment": "a broken gap (type III), with the lower conduction edge in V₂MoO₈ and the higher valence edge in SrCuAs"}, "standard_errors": {"valence_offset_eV": 0.2, "conduction_offset_eV": 0.2}, "definitions": {"valence_offset_eV": "The film's valence edge less the substrate's.", "conduction_offset_eV": "The film's conduction edge less the substrate's.", "work_of_separation_J_per_m2": "The energy to part the interface into two relaxed slabs, with the film still strained.", "shortest_distance_across_A": "The shortest distance between an atom of the substrate and one of the film.", "interface_dipole_eV": "How far joining raises the film's levels against the substrate's, from where a common vacuum level puts them.", "standard_errors": "Rough allowances for tied endings, a field in a slab or charge in r²SCAN's bands. They aren't statistical, and leave out the method's own error."}, "search": ["the learned potential PET-MAD, with D3's dispersion, relaxed 32 placings, and has a work of separation of 1.54 J/m² for this one", "SrCuAs ends, before relaxing and in one cell of its face, in Cu, As at 1.2 Å, Sr₂ at 2.4 Å", "V₂MoO₈ ends, before relaxing and in one cell of its face, in O, VO at 0.4 Å, O at 2.1 Å"], "other_endings": [], "bonding": "shortest distance across 1.88 Å (O–Cu, the film's atom first); contacts within 1.17 times their covalent radii and 0.7 Å of both atoms' shortest: O–Cu 5.5 per nm² at 1.88–2.06 Å, O–Sr 9.7 per nm² at 2.44–2.91 Å, V–As 1.4 per nm² at 3.12 Å, V–Sr 1.4 per nm² at 3.34 Å", "structure": {"cell_A": [[8.484, 0.0, 0.0], [0.0, 8.512, 0.0], [0.0, 0.0, 64.0]], "symbols": "Cu As Sr Sr Cu As Cu As Sr Sr Cu As Cu As Sr Sr Cu As Cu As Sr Sr Cu As Cu As Sr Sr Cu As Cu As Sr Sr As Cu Cu As Sr Sr Cu As Cu As Sr Sr Cu As Cu As Sr Sr Cu As Cu As Sr Sr Cu As Cu As Sr Sr Cu As Cu As Sr Sr As Cu O V O O Mo O O O O V O O V O O Mo O O O O V O O V O O Mo O O O O V O O V O O Mo O O O O V O O V O O Mo O O O O V O O V O O Mo O O O O V O O V O O Mo O O O O V O O V O O Mo O O O O V O O V O O Mo O O O O V O O V O O Mo O O O O V O O V O O Mo O O O O V O O V O O Mo O O O O V O O V O O Mo O O O O V O O V O O Mo O O O O V O O V O O Mo O O O O V O", "substrate_atoms": 72, "positions_from_the_learned_potential_A": [[2.12, 6.38, 6.7], [8.48, 6.38, 7.54], [2.12, 0.02, 8.81], [2.12, 4.23, 8.81], [4.24, 6.38, 9.98], [4.24, 2.13, 9.93], [2.12, 2.13, 11.2], [2.12, 6.38, 11.19], [0.0, 0.0, 12.42], [0.0, 4.26, 12.42], [2.12, 6.38, 13.64], [2.12, 2.13, 13.64], [0.0, 2.13, 14.87], [0.0, 6.38, 14.87], [2.12, 0.0, 16.09], [2.12, 4.26, 16.09], [4.24, 6.38, 17.32], [4.24, 2.13, 17.32], [2.12, 2.13, 18.54], [2.12, 6.38, 18.54], [0.0, 0.0, 19.77], [0.0, 4.26, 19.77], [2.12, 6.38, 20.99], [2.12, 2.13, 20.99], [0.0, 2.13, 22.21], [0.0, 6.38, 22.21], [2.13, 8.5, 23.46], [2.12, 4.3, 23.47], [4.25, 6.42, 24.69], [4.26, 2.15, 24.63], [2.14, 2.18, 25.72], [2.13, 6.42, 25.86], [0.01, 8.47, 27.26], [0.19, 4.77, 27.94], [2.14, 2.2, 27.99], [0.11, 2.02, 29.31], [6.36, 6.38, 6.7], [4.24, 6.38, 7.54], [6.37, 0.02, 8.81], [6.36, 4.23, 8.81], [8.48, 6.38, 9.98], [0.0, 2.13, 9.93], [6.36, 2.13, 11.2], [6.36, 6.38, 11.19], [4.24, 0.0, 12.42], [4.24, 4.26, 12.42], [6.36, 6.38, 13.64], [6.36, 2.13, 13.64], [4.24, 2.13, 14.87], [4.24, 6.38, 14.87], [6.36, 0.0, 16.09], [6.36, 4.26, 16.09], [8.48, 6.38, 17.32], [8.48, 2.13, 17.32], [6.36, 2.13, 18.54], [6.36, 6.38, 18.54], [4.24, 0.0, 19.77], [4.24, 4.26, 19.77], [6.36, 6.38, 20.99], [6.36, 2.13, 20.99], [4.24, 2.13, 22.21], [4.24, 6.38, 22.21], [6.37, 8.5, 23.48], [6.38, 4.3, 23.49], [0.0, 6.38, 24.74], [0.03, 2.1, 24.58], [6.4, 2.22, 25.69], [6.35, 6.42, 25.86], [4.24, 8.28, 27.47], [4.28, 4.53, 27.34], [6.49, 2.29, 27.97], [4.24, 2.25, 29.1], [3.0, 1.06, 57.3], [1.68, 2.0, 56.97], [3.88, 6.94, 57.3], [4.93, 0.25, 55.22], [5.28, 0.37, 53.36], [4.18, 7.1, 53.37], [3.33, 1.12, 53.36], [1.56, 1.95, 51.51], [4.04, 7.11, 49.74], [5.19, 0.47, 49.76], [3.21, 1.19, 49.4], [4.91, 0.34, 47.78], [3.49, 1.32, 47.41], [2.34, 7.96, 47.43], [3.26, 1.1, 45.67], [3.55, 1.2, 43.79], [2.43, 7.95, 43.8], [5.0, 0.26, 43.8], [3.25, 1.1, 41.93], [2.35, 7.96, 40.16], [3.5, 1.32, 40.18], [4.91, 0.34, 39.82], [3.21, 1.19, 38.2], [1.79, 2.18, 37.83], [4.04, 7.11, 37.85], [4.95, 0.25, 36.09], [5.11, 0.29, 34.26], [4.06, 7.06, 34.12], [3.23, 1.02, 34.19], [1.49, 1.8, 32.22], [3.86, 6.47, 29.52], [4.42, 7.93, 31.02], [2.72, 7.88, 31.63], [4.7, 4.47, 57.3], [3.37, 5.4, 56.97], [5.57, 1.83, 57.3], [6.63, 3.65, 55.22], [6.98, 3.77, 53.36], [5.88, 1.99, 53.37], [5.03, 4.53, 53.36], [3.25, 5.36, 51.51], [5.74, 2.0, 49.74], [6.89, 3.88, 49.76], [4.91, 4.59, 49.4], [6.61, 3.74, 47.78], [5.19, 4.73, 47.41], [4.04, 2.85, 47.43], [4.95, 4.5, 45.67], [5.25, 4.6, 43.79], [4.13, 2.84, 43.8], [6.7, 3.66, 43.8], [4.95, 4.51, 41.93], [4.04, 2.85, 40.16], [5.19, 4.73, 40.18], [6.61, 3.74, 39.82], [4.91, 4.59, 38.2], [3.49, 5.58, 37.83], [5.74, 2.0, 37.85], [6.65, 3.65, 36.09], [6.72, 3.59, 34.25], [5.8, 1.98, 34.26], [4.93, 4.5, 34.27], [3.32, 5.3, 32.17], [4.53, 0.47, 29.77], [6.39, 3.38, 30.7], [4.62, 3.86, 30.1], [6.4, 7.87, 57.3], [5.07, 0.3, 56.97], [7.27, 5.24, 57.3], [8.32, 7.06, 55.22], [0.19, 7.18, 53.36], [7.58, 5.39, 53.37], [6.73, 7.93, 53.36], [4.95, 0.25, 51.51], [7.44, 5.41, 49.74], [0.1, 7.28, 49.76], [6.61, 8.0, 49.4], [8.3, 7.15, 47.78], [6.88, 8.13, 47.41], [5.74, 6.26, 47.43], [6.65, 7.91, 45.67], [6.95, 8.01, 43.79], [5.83, 6.25, 43.8], [8.4, 7.07, 43.8], [6.65, 7.91, 41.93], [5.74, 6.26, 40.16], [6.89, 8.13, 40.18], [8.3, 7.15, 39.82], [6.61, 8.0, 38.2], [5.19, 0.47, 37.83], [7.43, 5.41, 37.85], [8.35, 7.06, 36.09], [8.41, 6.9, 34.3], [7.45, 5.4, 33.95], [6.65, 7.9, 34.18], [5.0, 0.37, 32.3], [7.59, 4.67, 30.28], [7.46, 6.43, 30.56], [5.88, 6.77, 31.07], [8.09, 2.77, 57.3], [6.77, 3.7, 56.97], [0.48, 0.13, 57.3], [1.54, 1.95, 55.22], [1.89, 2.07, 53.36], [0.79, 0.29, 53.37], [8.42, 2.82, 53.36], [6.65, 3.65, 51.51], [0.65, 0.3, 49.74], [1.8, 2.17, 49.76], [8.3, 2.89, 49.4], [1.52, 2.04, 47.78], [0.1, 3.03, 47.41], [7.43, 1.15, 47.43], [8.35, 2.8, 45.67], [0.16, 2.9, 43.79], [7.52, 1.14, 43.8], [1.61, 1.96, 43.8], [8.34, 2.8, 41.93], [7.44, 1.15, 40.16], [0.1, 3.02, 40.18], [1.52, 2.04, 39.82], [8.3, 2.89, 38.2], [6.88, 3.88, 37.83], [0.65, 0.3, 37.85], [1.56, 1.95, 36.09], [1.72, 1.99, 34.2], [0.68, 0.02, 33.68], [8.33, 2.81, 34.1], [6.19, 3.71, 32.31], [7.82, 6.94, 29.01], [1.2, 0.17, 31.67], [7.21, 1.94, 30.75], [1.31, 6.17, 57.3], [8.46, 7.1, 56.97], [2.18, 3.54, 57.3], [3.23, 5.36, 55.22], [3.58, 5.48, 53.36], [2.49, 3.69, 53.37], [1.64, 6.23, 53.36], [8.34, 7.06, 51.51], [2.35, 3.7, 49.74], [3.5, 5.58, 49.76], [1.52, 6.3, 49.4], [3.21, 5.44, 47.78], [1.79, 6.43, 47.41], [0.65, 4.55, 47.43], [1.56, 6.21, 45.67], [1.85, 6.31, 43.79], [0.74, 4.54, 43.8], [3.31, 5.37, 43.8], [1.56, 6.21, 41.93], [0.65, 4.55, 40.16], [1.8, 6.43, 40.18], [3.21, 5.44, 39.82], [1.52, 6.29, 38.2], [0.1, 7.28, 37.83], [2.34, 3.7, 37.85], [3.26, 5.35, 36.09], [3.41, 5.43, 34.23], [2.4, 3.58, 34.1], [1.52, 6.06, 34.18], [0.04, 7.1, 31.72], [0.88, 0.38, 30.06], [3.35, 5.1, 30.49], [1.94, 4.64, 29.8]], "relaxed_positions_A": [[2.12, 6.38, 6.7], [8.48, 6.38, 7.54], [2.12, 0.02, 8.81], [2.12, 4.23, 8.81], [4.24, 6.38, 9.98], [4.24, 2.13, 9.93], [2.12, 2.13, 11.2], [2.12, 6.38, 11.19], [0.0, 0.0, 12.42], [0.0, 4.26, 12.42], [2.12, 6.38, 13.64], [2.12, 2.13, 13.64], [0.0, 2.13, 14.87], [0.0, 6.38, 14.87], [2.12, 0.0, 16.09], [2.12, 4.26, 16.09], [4.24, 6.38, 17.32], [4.24, 2.13, 17.32], [2.12, 2.13, 18.54], [2.12, 6.38, 18.54], [0.0, 0.0, 19.77], [0.0, 4.26, 19.77], [2.12, 6.38, 20.99], [2.12, 2.13, 20.99], [0.0, 2.13, 22.21], [0.0, 6.38, 22.21], [2.12, 8.47, 23.49], [2.11, 4.28, 23.49], [4.23, 6.38, 24.7], [4.22, 2.14, 24.63], [2.08, 2.14, 25.73], [2.11, 6.36, 25.85], [-0.03, 8.38, 27.2], [0.19, 4.67, 27.9], [2.05, 2.07, 28.02], [-0.18, 1.88, 29.32], [6.36, 6.38, 6.7], [4.24, 6.38, 7.54], [6.37, 0.02, 8.81], [6.36, 4.23, 8.81], [8.48, 6.38, 9.98], [0.0, 2.13, 9.93], [6.36, 2.13, 11.2], [6.36, 6.38, 11.19], [4.24, 0.0, 12.42], [4.24, 4.26, 12.42], [6.36, 6.38, 13.64], [6.36, 2.13, 13.64], [4.24, 2.13, 14.87], [4.24, 6.38, 14.87], [6.36, 0.0, 16.09], [6.36, 4.26, 16.09], [8.48, 6.38, 17.32], [8.48, 2.13, 17.32], [6.36, 2.13, 18.54], [6.36, 6.38, 18.54], [4.24, 0.0, 19.77], [4.24, 4.26, 19.77], [6.36, 6.38, 20.99], [6.36, 2.13, 20.99], [4.24, 2.13, 22.21], [4.24, 6.38, 22.21], [6.35, 8.47, 23.48], [6.36, 4.3, 23.48], [-0.02, 6.33, 24.74], [0.0, 2.11, 24.58], [6.36, 2.19, 25.66], [6.34, 6.38, 25.85], [4.21, 8.27, 27.39], [4.22, 4.46, 27.36], [6.42, 2.29, 27.91], [4.07, 2.12, 29.19], [3.11, 1.13, 57.31], [1.79, 2.06, 56.98], [3.98, 7.01, 57.31], [5.04, 0.32, 55.23], [5.39, 0.44, 53.37], [4.29, 7.16, 53.38], [3.44, 1.19, 53.38], [1.66, 2.02, 51.52], [4.15, 7.17, 49.75], [5.3, 0.54, 49.77], [3.32, 1.25, 49.41], [5.02, 0.4, 47.79], [3.6, 1.39, 47.42], [2.45, 8.03, 47.45], [3.36, 1.16, 45.68], [3.66, 1.27, 43.8], [2.54, 8.02, 43.81], [5.11, 0.33, 43.81], [3.36, 1.17, 41.94], [2.45, 8.03, 40.17], [3.6, 1.39, 40.19], [5.02, 0.4, 39.83], [3.32, 1.25, 38.21], [1.9, 2.24, 37.84], [4.15, 7.17, 37.87], [5.06, 0.31, 36.1], [5.23, 0.36, 34.23], [4.18, 7.14, 34.15], [3.34, 1.1, 34.27], [1.75, 1.83, 32.25], [3.99, 6.37, 29.54], [4.54, 7.86, 30.94], [2.78, 7.94, 31.43], [4.81, 4.54, 57.31], [3.48, 5.47, 56.98], [5.68, 1.9, 57.31], [6.74, 3.72, 55.23], [7.09, 3.84, 53.37], [5.99, 2.05, 53.38], [5.14, 4.59, 53.38], [3.36, 5.42, 51.52], [5.85, 2.07, 49.75], [7.0, 3.94, 49.77], [5.02, 4.66, 49.41], [6.71, 3.81, 47.79], [5.29, 4.8, 47.42], [4.15, 2.92, 47.45], [5.06, 4.57, 45.68], [5.36, 4.67, 43.8], [4.24, 2.91, 43.81], [6.81, 3.73, 43.81], [5.06, 4.57, 41.94], [4.15, 2.92, 40.17], [5.3, 4.79, 40.19], [6.71, 3.81, 39.83], [5.02, 4.66, 38.21], [3.6, 5.65, 37.84], [5.84, 2.07, 37.87], [6.76, 3.72, 36.1], [6.83, 3.68, 34.26], [5.84, 2.06, 34.14], [4.98, 4.55, 34.33], [3.42, 5.41, 32.2], [4.73, 0.4, 29.69], [6.34, 3.49, 30.79], [4.58, 3.74, 30.2], [6.5, 7.94, 57.31], [5.18, 0.36, 56.98], [7.38, 5.31, 57.31], [8.43, 7.13, 55.23], [0.3, 7.25, 53.37], [7.68, 5.46, 53.38], [6.84, 8.0, 53.38], [5.06, 0.32, 51.52], [7.54, 5.47, 49.75], [0.21, 7.35, 49.77], [6.71, 8.06, 49.41], [8.41, 7.21, 47.79], [6.99, 8.2, 47.42], [5.84, 6.32, 47.45], [6.76, 7.97, 45.68], [7.05, 8.08, 43.8], [5.94, 6.31, 43.81], [8.51, 7.13, 43.81], [6.75, 7.98, 41.94], [5.85, 6.32, 40.17], [7.0, 8.2, 40.19], [8.41, 7.21, 39.83], [6.71, 8.06, 38.21], [5.29, 0.54, 37.84], [7.54, 5.47, 37.87], [8.45, 7.12, 36.1], [8.51, 6.99, 34.28], [7.51, 5.47, 34.1], [6.78, 7.98, 34.21], [5.06, 0.26, 32.29], [7.65, 4.63, 30.23], [7.71, 6.38, 30.62], [6.12, 6.8, 30.98], [8.2, 2.83, 57.31], [6.88, 3.77, 56.98], [0.59, 0.2, 57.31], [1.64, 2.02, 55.23], [2.0, 2.14, 53.37], [0.9, 0.35, 53.38], [8.53, 2.89, 53.38], [6.75, 3.72, 51.52], [0.76, 0.36, 49.75], [1.91, 2.24, 49.77], [8.41, 2.96, 49.41], [1.62, 2.1, 47.79], [0.2, 3.09, 47.42], [7.54, 1.22, 47.45], [8.45, 2.87, 45.68], [0.27, 2.97, 43.8], [7.63, 1.21, 43.81], [1.72, 2.03, 43.81], [8.45, 2.87, 41.94], [7.54, 1.22, 40.17], [0.21, 3.09, 40.19], [1.62, 2.11, 39.83], [8.41, 2.96, 38.21], [6.99, 3.94, 37.84], [0.75, 0.36, 37.87], [1.67, 2.02, 36.1], [1.86, 2.06, 34.22], [0.75, 0.18, 33.72], [8.38, 2.85, 34.1], [6.32, 4.0, 32.38], [8.17, 6.87, 29.09], [1.29, 0.2, 31.81], [6.92, 1.99, 30.85], [1.41, 6.24, 57.31], [8.57, 7.17, 56.98], [2.29, 3.6, 57.31], [3.34, 5.42, 55.23], [3.69, 5.54, 53.37], [2.59, 3.76, 53.38], [1.75, 6.29, 53.38], [8.45, 7.13, 51.52], [2.45, 3.77, 49.75], [3.6, 5.65, 49.77], [1.62, 6.36, 49.41], [3.32, 5.51, 47.79], [1.9, 6.5, 47.42], [0.75, 4.62, 47.45], [1.67, 6.27, 45.68], [1.96, 6.37, 43.8], [0.84, 4.61, 43.81], [3.41, 5.43, 43.81], [1.66, 6.27, 41.94], [0.76, 4.62, 40.17], [1.91, 6.5, 40.19], [3.32, 5.51, 39.83], [1.62, 6.36, 38.21], [0.2, 7.35, 37.84], [2.45, 3.77, 37.87], [3.36, 5.42, 36.1], [3.5, 5.52, 34.25], [2.47, 3.67, 34.07], [1.64, 6.17, 34.22], [0.17, 6.96, 31.98], [0.57, 0.5, 30.36], [3.38, 5.08, 30.53], [1.95, 4.68, 29.83]], "largest_force_eV_per_A": 0.075}, "notes_on_the_results": {"warnings": ["The slab of SrCuAs carries a field, by which its levels are put 0.15 eV higher at the interface than in its middle. The values are less sure for that.", "The slab of V₂MoO₈ carries a field, by which its levels are put 0.34 eV lower at the interface than in its middle. The values are less sure for that.", "In the slab of V₂MoO₈, the elements' potentials have shifted from the bulk's by amounts that differ by 0.32 eV, and their mean places its edges.", "Alone, the slab of V₂MoO₈ has states deep in its gap, as a face that isn't fully reconstructed does. Its bare levels, the dipole and the work may therefore be far from a real surface's.", "In r²SCAN's narrower gaps the two crystals' bands overlap, so charge that passes between them may make the offsets too small.", "The interface has rearranged, moving an atom of O in V₂MoO₈ by 3.8 Å. The work includes that, and another search could end elsewhere."]}, "run_times": ["structure search with the learned potential PET-MAD and D3 (237 atoms): 966 s on 16 vCPUs (Intel Xeon).", "r²SCAN+rVV10 potentials and edges of a bulk crystal in our DFT code, 2 runs (6 to 11 atoms): 8 to 14 s each on 16 vCPUs (AMD EPYC, Intel Xeon).", "HSE06 band edges of a bulk crystal in our DFT code, 2 runs (6 to 11 atoms): 10 to 19 s each on 16 vCPUs (AMD EPYC, Intel Xeon).", "r²SCAN+rVV10 relaxation of a slab in our DFT code, 3 runs (72 to 237 atoms): 87 to 1,897 s each on 16 vCPUs (AMD EPYC).", "r²SCAN+rVV10 single point of a slab in our DFT code (237 atoms): 842 s on 60 vCPUs (AMD EPYC).", "r²SCAN+rVV10 single point of a slab in our DFT code, 2 runs (72 to 165 atoms): 309 to 381 s each on 16 vCPUs (Intel Xeon)."]}